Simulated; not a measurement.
{"formula": "Cs2Cu(SeO4)2", "space_group": "P-1", "property": "effective masses", "method": {"name": "r²SCAN without spin–orbit coupling or phonons, as the bare bands' conductivity masses, averaged over each edge's carriers at 300 K", "program": "The DFT code and BoltzTraP2 26.3.1"}, "notes": ["A carrier's mass is the harmonic mean over directions.", "The distance to the next band is the least at one k-point, among the states within 0.1 eV of the edge.", "The moments are held in their order, which a real crystal may have lost at 300 K. Another order, even of nearly the same energy, can halve or double a heavy mass.", "Values are capped at 50 mₑ. A heavier mass is only rough, and the interpolation's noise can make it far too light.", "The remaining notes are on the crystal's structure and ground state.", "r²SCAN can choose the wrong magnetic order, or give one to a crystal that really has none."], "caution": "Some of these results are doubtful; see the notes after them.", "values": {"electron_mass_mₑ": 49, "electron_masses_by_direction_mₑ": {"along a": 18, "at 13° from [01−1]": "over 50", "at 13° from [1−1−1]": "over 50"}, "electron_density_of_states_mass_mₑ": 17, "effective_density_of_conduction_states_at_300_K_per_cm3": 1.8e+21, "distance_to_the_next_conduction_band_of_its_spin_eV": 1.77, "hole_mass_mₑ": 26, "hole_masses_by_direction_mₑ": {"along a": 9.3, "at 7° from the normal to the ac plane": "over 50", "at 6° from the normal to the ab plane": "over 50"}, "hole_density_of_states_mass_mₑ": 15, "effective_density_of_valence_states_at_300_K_per_cm3": 1.5e+21, "distance_to_the_next_valence_band_of_its_spin_eV": 0.59}, "structure": {"cell": {"a": 5.004, "b": 7.951, "c": 7.781, "alpha": 73.36, "beta": 78.3, "gamma": 69.03}, "sites": [["Cs", "2i", 0.3532, 0.3278, 0.2933], ["Cu", "1a", 0, 0, 0], ["Se", "2i", 0.413, 0.2237, 0.8089], ["O", "2i", 0.206, 0.1643, 0.9996], ["O", "2i", 0.267, 0.4397, 0.7091], ["O", "2i", 0.2847, 0.7829, 0.1223], ["O", "2i", 0.467, 0.085, 0.6782]], "relaxed_in": "r²SCAN", "starting_structure": "a guess, made by putting other elements into another crystal's structure, and relaxing or resizing it with learned potentials"}, "ground_state": {"method": "r²SCAN", "program": "dft", "energy_above_hull_meV_per_atom": 0, "magnetic_order": "antiferromagnetic"}, "notes_on_the_results": {"notes": ["Electrons: 18.0 mₑ along a, 290 at 13° from [01−1] and 590 at 13° from [1−1−1], with a harmonic mean of 49.4. Their density-of-states mass, with all bands and valleys, is 17.0 mₑ. At the edge's own wavevector, the next band of its spin lies 2.71 eV higher. Among the states within 0.1 eV of the edge, that vertical distance falls to about 1.77 eV.", "Holes: 9.27 mₑ along a, 150 at 7° from the normal to the ac plane and 1200 at 6° from the normal to the ab plane, with a harmonic mean of 26.0. Their density-of-states mass, with all bands and valleys, is 15.3 mₑ. At the edge's own wavevector, the next band of its spin lies 0.65 eV lower. Among the states within 0.1 eV of the edge, that vertical distance falls to about 0.59 eV.", "The gap of these bands, 1.86 eV, is well under HSE06's, 4.17, but HSE06 can overstate the gaps of such compounds, so either may be the nearer.", "The magnetic cell is twice as large as the crystal's primitive cell. That folds the bands, so the next band can be the same one, brought from another wavevector.", "The remaining notes are on the crystal's structure and ground state.", "Without a U, the gap in r²SCAN of a compound with moments on an open d shell can be several times too narrow."], "on_the_method": {"known_error": "We have no test on magnets or on bands as narrow as its electrons' and holes', whose masses depend strongly on the functional, and whose real carriers often hop as small polarons."}}, "run_times": {"this_property": ["r²SCAN single point with band energies, 5 runs (26 atoms, 84 k-points, spin-polarised): from 28 s (bands at 1 k-point) to 5.9 min (bands at 320 k-points) on 16 vCPUs, summing to 11 min.", "BoltzTraP2, band interpolation and Boltzmann transport (26 atoms, 4 bands, 148 irreducible k-points): 2 s on 4 vCPUs (AMD EPYC).", "Together these used 2.9 vCPU-hours."]}}